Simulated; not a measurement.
{"reaction": "Ru(Me-amd)2(CO) + N2H4 → Ru(Me-amd)2(NH2)2(CO)", "what": "Oxidative addition in the gas: the metal inserts into the N–NH2 bond of N2H4.", "abbreviations": {"Me-amd": "N,N'-dimethylacetamidinate, C4H9N2"}, "about": "One reaction of two uncharged molecules in the gas. The first is a precursor for atomic layer or chemical vapour deposition, a fragment of one or the product of its earlier exchanges, and the other a co-reactant, etchant, by-product or radical that it may meet. Such reactions run where doses overlap, and are only analogues of those on a surface. The reaction was listed by rule, so the same pair may react faster in another way, and its molecules may never have been made. Each is taken as a monomer, though some, such as BH3 and many of Al's, dimerise. Formulas show which atoms are joined, and no multiple bonds.", "method": {"program": "PySCF 2.15.1, in Gaussian basis sets with density fitting. Elements beyond Kr have scalar-relativistic core potentials, and lighter ones no relativity.", "search": "The learned potential OrbMol-v2 searched each molecule's shapes, conformers and spins. It sought the path from random guesses with the bonds half made, and by drawing the free molecules together, and followed each saddle down on both sides. Isomers of one complex are taken to interconvert freely.", "structures": "The lowest few forms of each molecule and the lowest path's saddles were relaxed in ωB97X-D3(BJ), in def2-TZVP with def2-SVP on C and H. So were that path's intermediates, and the reactants' complex and the deepest one where the potential binds them by over 34 kJ/mol, in one whole spin. That functional also gave the harmonic vibrations (by finite differences), the dipoles, the Mayer bond orders and the Hirshfeld charges, whose free atoms are spherical, spin-restricted Hartree–Fock ones.", "energies": "Single points on those structures in def2-TZVPD, with no counterpoise correction. ωB97M-V is the main method, and each molecule has the spin that is lowest in it. Open shells are unrestricted, and so is a singlet saddle, pair's complex or molecule with a partly filled d shell, where ωB97X-D3(BJ) finds that lower. Those states were tested for stability only in that functional, from which the others start. The d⁰ molecules of Cr, Ru and Os were tested too, unless a doubt says otherwise, but are taken as open shells only where all four functionals prefer that by 8 kJ/mol or more, since exact exchange favours it. Other singlet molecules are restricted and untested. r²SCAN has no exact exchange, and usually puts barriers too low. Spin–orbit coupling is left out, but for the levels of free O, OH and halogen atoms, which are from separate first-order PBE0 runs in our DFT code.", "thermal_terms": "Ideal gases at 1 bar, of rigid rotors with unscaled harmonic vibrations, each in one conformer. The entropy of modes under about 100 cm⁻¹ is damped by Grimme's formula. All the methods share these terms.", "rates": "Transition-state theory from the free reactants over each saddle, with Eckart's tunnelling. That is in series with their meeting, as hard spheres 5 Å across, and with the products' parting, by detailed balance with such a meeting (or for a single product, with its falling apart at kT/h). They're forward rates, in the limit of high pressure, with any complex in a steady state. An error of 10 kJ/mol changes one eightfold at 300 °C. The shared entropies' error can be tenfold too, and isn't in the spread."}, "known_errors": ["Against measurements on small molecules, ωB97M-V missed three of our five marks. Its reaction enthalpies are off by 7 kJ/mol on average (8%) in 27 cases with no transition metal, which passed, and by 20 (24%) in 14 with one, which missed. Its 16 rates of abstraction are off threefold on average, which passed. Its 12 other rates are off twentyfold, and their changes between like cases by 106%, which missed. The worst are its only two of transition metals: Ti(NMe2)4 with NH3 is ten million times too slow, for no known reason, and Fe(CO)4 with H2, which changes spin, 20,000 times too fast. Its 20 activation energies are off by 7 kJ/mol (42%), which missed. In that order CCSD(T), which lacks that Ti case, is off by 6%, 16%, elevenfold, eightfold and 21%. Four more cases have no calculated rate. Nearly all the rates are of silanes and germanes, and none is of Mo, W, Ru, Rh or Ir, nor of an exchange between centres, a silylation, an addition to an oxo or a transfer of O.", "In 47 random cases with a rate, most of them small, a separate search from other random starts gave one over ten times higher in 1 (2%), by 300,000 times, and over ten times lower in 2.", "DFT refines only the potential's lowest saddle for a stage, unless that fails. "], "molecules": {"Ru(Me-amd)2(CO)": {"spin": "singlet", "charges_e": ["Ru +0.47"], "dipole_D": 2.3, "symmetry_number": 2}, "N2H4": {"spin": "singlet", "reacting_bonds": ["N–N 1.42 Å, order 1.08"], "charges_e": ["N -0.23"], "dipole_D": 2.04, "symmetry_number": 2}, "Ru(Me-amd)2(NH2)2(CO)": {"spin": "singlet", "other_spins_over_it_kJ_mol": {"triplet": {"ωB97M-V": 24.9, "PW6B95-D3(BJ)": 16.8, "PBE0-D3(BJ)": 9.8, "r²SCAN-D4": 17.9}}, "reacting_bonds": ["Ru–N 1.96 Å, order 1.04", "Ru–N 2.07 Å, order 0.89"], "charges_e": ["Ru +0.58"], "dipole_D": 1.62, "symmetry_number": 1}}, "the_parted_bond_in_the_product": "N–N 2.75 Å, order 0.00", "reaction_enthalpy_at_298_K_kJ_mol": {"ωB97M-V": 2.7, "PW6B95-D3(BJ)": 3.4, "PBE0-D3(BJ)": 5.8, "r²SCAN-D4": -50.7, "range": "56.5 kJ/mol, 361% of their mean size", "signs": "differ"}, "of_which_zero_point_kJ_mol": 4.9, "reaction_entropy_at_298_K_J_mol_K": -204.4, "ωB97M-V_reaction_free_energy_at_1_bar_kJ_mol": {"100 °C": 77.6, "200 °C": 95.4, "300 °C": 112.4, "400 °C": 128.8}, "paths": [{"whole_spin": "singlet", "tries": 336, "path": "The lowest found. A lower one may exist.", "stages": [{"imaginary_mode_cm-1": "1614i", "enthalpy_over_the_free_reactants_at_298_K_kJ_mol": {"ωB97M-V": 162.1, "PW6B95-D3(BJ)": 150.6, "PBE0-D3(BJ)": 152.9, "r²SCAN-D4": 103.9, "range": "58.2 kJ/mol, 41% of their mean size", "signs": "agree"}, "of_which_zero_point_kJ_mol": -5.3, "entropy_at_298_K_J_mol_K": -174.9, "parting": ["N–N 1.97 Å, order 0.53"], "forming": ["Ru–N 2.41 Å, order 0.45", "Ru–N 2.14 Å, order 0.56"], "charge_on_the_first_reactants_atoms_e": 0.08, "spin_on_them": -0.48, "structure_Å": "Ru 0.00 0.00 0.00; C 1.81 2.47 1.03; H 2.64 2.65 1.74; H 2.21 2.62 0.01; H 1.04 3.24 1.21; N 1.28 1.14 1.13; C 1.30 0.34 2.19; C 1.83 0.68 3.55; H 2.47 1.57 3.53; H 2.41 -0.16 3.96; H 0.99 0.87 4.24; N 0.71 -0.82 1.88; C 0.28 -1.76 2.88; H 1.08 -2.05 3.58; H -0.06 -2.68 2.37; H -0.58 -1.39 3.48; C -1.88 1.26 2.28; H -1.29 2.19 2.25; H -1.54 0.69 3.17; H -2.93 1.54 2.45; N -1.70 0.55 1.05; C -2.48 -0.41 0.57; C -3.88 -0.70 1.05; H -3.86 -1.49 1.82; H -4.51 -1.05 0.22; H -4.34 0.19 1.49; N -1.84 -1.06 -0.36; C -2.36 -2.12 -1.19; H -2.81 -1.73 -2.12; H -3.12 -2.73 -0.67; H -1.53 -2.78 -1.46; C -0.39 1.05 -1.45; O -0.62 1.73 -2.36; N 0.79 -2.17 -0.68; H 1.33 -2.46 0.13; H 1.26 -2.58 -1.48; N 1.85 -0.53 -0.94; H 2.67 -0.68 -0.37; H 2.05 -0.66 -1.92"}], "lowest_complexes_found": [{"what": "the reactants' complex", "enthalpy_over_the_free_reactants_at_298_K_kJ_mol": {"ωB97M-V": -121.8, "PW6B95-D3(BJ)": -108.5, "PBE0-D3(BJ)": -112.8, "r²SCAN-D4": -116.4, "range": "13.3 kJ/mol, 12% of their mean size", "signs": "agree"}, "entropy_at_298_K_J_mol_K": -182.7, "parting": ["N–N 1.43 Å, order 1.07"], "forming": ["Ru–N 3.00 Å, order 0.03", "Ru–N 2.14 Å, order 0.49"], "charge_on_the_first_reactants_atoms_e": -0.17}]}], "rates": {"°C": [100, 200, 300, 400], "log10_rate_constant_cm3_per_molecule_and_s": {"ωB97M-V": [-37.1, -32.5, -29.3, -27.0], "PW6B95-D3(BJ)": [-35.5, -31.3, -28.3, -26.1], "PBE0-D3(BJ)": [-35.8, -31.5, -28.5, -26.3], "r²SCAN-D4": [-29.0, -26.1, -24.0, -22.5], "range": [8.1, 6.4, 5.3, 4.5]}, "ωB97M-V_log10_chance_per_collision": [-27.7, -23.2, -20.0, -17.7], "ωB97M-V_limited_at_300_°C_by": "a saddle", "ωB97M-V_tunnelling_factor_at_the_highest_saddle": [11.0, 3.5, 2.2, 1.7]}, "doubts": ["A single product has to lose its energy in collisions, so at a reactor's low pressure the rate can be far lower, or the product may fall apart in another way.", "Some of these results are doubtful; see the notes after them."], "notes_on_the_results": {"doubts": ["In ωB97X-D3(BJ) Ru(Me-amd)2(NH2)2(CO) has a triplet form at least 90 kJ/mol lower, in which a new N–C bond has formed, so it may not last.", "The singlet saddle mixes spins (⟨S²⟩ is 0.33 in ωB97M-V, for 0), so one determinant describes it poorly, and nothing was projected out."]}, "run_times": ["search over shapes, conformers and spins, with the learned potential OrbMol-v2, 2 runs (33 to 39 atoms): 243 to 693 s each on 16 vCPUs (AMD EPYC).", "ωB97X-D3(BJ) relaxations and vibrations, and single points in four functionals, in PySCF (33 atoms): 13,255 s on 16 vCPUs (AMD EPYC).", "search over shapes, conformers and spins, with the learned potential OrbMol-v2 (6 atoms): 16 s on 4 vCPUs (AMD EPYC).", "ωB97X-D3(BJ) relaxations and vibrations, and single points in four functionals, in PySCF (6 atoms): 35 s on 4 vCPUs (AMD EPYC).", "ωB97X-D3(BJ) relaxations and vibrations, and single points in four functionals, in PySCF, 2 runs (39 atoms): 10,544 to 21,794 s each on 32 vCPUs (AMD EPYC, Intel Xeon).", "search for a reaction's path, with the learned potential OrbMol-v2, 3 runs (39 atoms): 4,437 to 4,885 s each on 16 vCPUs (AMD EPYC).", "ωB97X-D3(BJ) saddle search and vibrations, and single points in four functionals, in PySCF (39 atoms): 33,423 s on 32 vCPUs (AMD EPYC).", "ωB97X-D3(BJ) relaxation of a complex, its vibrations, and single points in four functionals, in PySCF (39 atoms): 13,526 s on 32 vCPUs (Intel Xeon)."]}